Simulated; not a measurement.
{"series": "Mn clusters on bare WC(0001), ending in W", "what_changes": "the number of atoms", "about": "These values are gathered from the members' own records, and the series may have further members that aren't given here. A pair of members is compared in the methods that have both. The methods disagree on it if two put it in opposite orders, each by more than any stated margin, and it's otherwise too close to tell if one is within that margin. Signs are counted likewise. A percentage is null where the mean size is within the margin. Agreement between methods doesn't show that they're right.", "quantities": [{"quantity": "binding of the last atom, against a lone adatom, in eV", "methods_and_checks": ["Slab DFT in our DFT code, on the lowest flat and heaped clusters that a search with learned potentials and DFT found. Each semilocal method relaxed those, and any hybrid's or VASP's values are single points. A positive binding is a gain. One that breaks or much stretches a bond of the slab counts as reacted, and is used only where no other was found, or where most clusters react. A cluster is heaped if an atom sits on top of others, or stands over 1.2 Å above one and clearly further from the slab, so an upright one counts. Any other is called flat, and can be tilted, puckered or even three-dimensional. Either may be a saddle. This method missed our own marks against measurements. In r²SCAN+rVV10, dimers' binding on metals had a median error of 47% (0.09 eV; always guessing the measured median gives 34%), too strong in 6 of 14, with the right sign in 10 of 11 changes over 0.1 eV. Lone atoms' binding, nearly all on metals, had a median error of 26% (0.53 eV; always guessing the measured median gives 15%), too strong in 21 of 26, with the right sign in 48 of 62 changes over 0.1 eV. Whether the flat cluster of six is the lower gave the observed wetting in 50 of 59 pairs, and wrongly said 'wets' in 9 and 'does not wet' in 0, while guessing that metals alone are wetted gets 50. No nitride, silica or passivated face was among these. The search can miss a form's lowest cluster, and the slab, its mesh or a sheet's cell can be too small. A search of twice the effort from another seed, on 25 random pairs whose surface mostly stays intact, ended over 0.1 eV lower for 8 of 129 structures and as much higher for 1 (by at most 1.2 eV, or 11% of that one's binding against free atoms). It found 6 forms that the first hadn't, and missed 3. With a denser mesh (and a metal one layer thicker) or a wider sheet, the binding per atom of 12 clusters of four against free atoms moved by at most 0.09 eV (2%). Heaped less flat moved by at most 0.11 eV (10% of its mean size), but for one case whose new search missed the lowest heap, by 2.0 eV."], "members": [{"member": "2 atoms", "r²SCAN+rVV10": 0.16, "RPBE": 0.18, "PBEsol": 0.21}, {"member": "3 atoms", "r²SCAN+rVV10": 0.67, "RPBE": 0.78, "PBEsol": 0.8}, {"member": "4 atoms", "r²SCAN+rVV10": 0.28, "RPBE": 0.26, "PBEsol": 0.33}, {"member": "5 atoms", "r²SCAN+rVV10": 0.55, "RPBE": 0.63, "PBEsol": 0.7}, {"member": "6 atoms", "note": "Its own record lists doubts.", "r²SCAN+rVV10": 0.74, "RPBE": 0.57, "PBEsol": 0.78}], "agreement": {"margin": 0.05, "all methods": {"on_each_member's_sign": {"agree": 5, "disagree": 0}, "on_each_pair's_order": {"agree": 8, "disagree": 2}}, "RPBE against r²SCAN+rVV10": {"on_each_member's_sign": {"agree": 5, "disagree": 0}, "on_each_pair's_order": {"agree": 8, "disagree": 2}, "mean_difference": 0.004, "mean_absolute_difference_as_percent_of_the_mean_size": 16.7, "mean_absolute_difference_in_changes_between_members_as_percent_of_their_mean_size": 42.6}, "PBEsol against r²SCAN+rVV10": {"on_each_member's_sign": {"agree": 5, "disagree": 0}, "on_each_pair's_order": {"agree": 9, "disagree": 0, "too_close_to_tell": 1}, "mean_difference": 0.084, "mean_absolute_difference_as_percent_of_the_mean_size": 17.5, "mean_absolute_difference_in_changes_between_members_as_percent_of_their_mean_size": 19.4}}}, {"quantity": "heaped less flat, for the whole cluster (positive if flat is lower), in eV", "methods_and_checks": ["Slab DFT in our DFT code, on the lowest flat and heaped clusters that a search with learned potentials and DFT found. Each semilocal method relaxed those, and any hybrid's or VASP's values are single points. A positive binding is a gain. One that breaks or much stretches a bond of the slab counts as reacted, and is used only where no other was found, or where most clusters react. A cluster is heaped if an atom sits on top of others, or stands over 1.2 Å above one and clearly further from the slab, so an upright one counts. Any other is called flat, and can be tilted, puckered or even three-dimensional. Either may be a saddle. This method missed our own marks against measurements. In r²SCAN+rVV10, dimers' binding on metals had a median error of 47% (0.09 eV; always guessing the measured median gives 34%), too strong in 6 of 14, with the right sign in 10 of 11 changes over 0.1 eV. Lone atoms' binding, nearly all on metals, had a median error of 26% (0.53 eV; always guessing the measured median gives 15%), too strong in 21 of 26, with the right sign in 48 of 62 changes over 0.1 eV. Whether the flat cluster of six is the lower gave the observed wetting in 50 of 59 pairs, and wrongly said 'wets' in 9 and 'does not wet' in 0, while guessing that metals alone are wetted gets 50. No nitride, silica or passivated face was among these. The search can miss a form's lowest cluster, and the slab, its mesh or a sheet's cell can be too small. A search of twice the effort from another seed, on 25 random pairs whose surface mostly stays intact, ended over 0.1 eV lower for 8 of 129 structures and as much higher for 1 (by at most 1.2 eV, or 11% of that one's binding against free atoms). It found 6 forms that the first hadn't, and missed 3. With a denser mesh (and a metal one layer thicker) or a wider sheet, the binding per atom of 12 clusters of four against free atoms moved by at most 0.09 eV (2%). Heaped less flat moved by at most 0.11 eV (10% of its mean size), but for one case whose new search missed the lowest heap, by 2.0 eV."], "members": [{"member": "4 atoms", "r²SCAN+rVV10": 1.16, "RPBE": 0.92, "PBEsol": 1.17}, {"member": "5 atoms", "r²SCAN+rVV10": 1.07, "RPBE": 1.06}, {"member": "6 atoms", "note": "Its own record lists doubts.", "r²SCAN+rVV10": 1.05, "RPBE": 0.77, "PBEsol": 1.05}], "agreement": {"margin": 0.05, "all methods": {"on_each_member's_sign": {"agree": 3, "disagree": 0}, "on_each_pair's_order": {"agree": 1, "disagree": 1, "too_close_to_tell": 1}}, "RPBE against r²SCAN+rVV10": {"on_each_member's_sign": {"agree": 3, "disagree": 0}, "on_each_pair's_order": {"agree": 1, "disagree": 1, "too_close_to_tell": 1}, "mean_difference": -0.177, "mean_absolute_difference_as_percent_of_the_mean_size": 16.2, "mean_absolute_difference_in_changes_between_members_as_percent_of_their_mean_size": 245.5}, "PBEsol against r²SCAN+rVV10": {"on_each_member's_sign": {"agree": 2, "disagree": 0}, "on_each_pair's_order": {"agree": 1, "disagree": 0}, "mean_difference": 0.005, "mean_absolute_difference_as_percent_of_the_mean_size": 0.5, "mean_absolute_difference_in_changes_between_members_as_percent_of_their_mean_size": 9.1}}}]}